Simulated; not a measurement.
{"film": "amorphous In–Ga–Zn oxide (In:Ga:Zn = 2:1:3)", "defect": "one H in an oxygen vacancy", "series": "Single H atoms in oxygen vacancies in amorphous In–Ga–Zn oxide (In:Ga:Zn = 2:1:3), from site to site", "method": "Plane-wave PAW DFT in our DFT code, at the one k-point (¼, ¼, ¼) and at the film's own fixed lattice. r²SCAN found the structures, with the middle of a smooth cutoff at 330 eV in the searches and then at 540 eV. HSE06, DD-PBE0 and HISS are single points at those structures, at 510 eV. DD-PBE0 has 1/ε∞ = 0.26 of exact exchange, by the film's calculated ε∞, and HISS is a double range-separated hybrid. An even number of electrons was relaxed without spin, and then tested for a lower magnetic state in r²SCAN, but in the hybrids only at saddles with a narrow gap. \"HSE06, relaxed\" is no single point, but has each structure converged again in HSE06. At each charge DFT relaxed starting structures about the site, and for a full shell that stayed there a learned potential proposed more. The lowest form at the site was taken, which needn't be the lowest in the cell. Where hops were searched, it then settled, step by step, into any lower minimum that it reaches with its electrons kept, either over less than 0.2 eV or, if that minimum is no hop away, by a way no higher than its lowest hop. Values are for the settled form unless they say otherwise. Only forms with the H on metal were searched, and a hydroxyl beside trapped electrons may lie lower. Further electrons count as the defect's if a metal within 4.2 Å of the H has a good share of them, so their trap may be a new bond beside it. Some starts at −1 moved metals or an O by 1 to 3 Å to make room for one, and how fast such a form arises is unknown. The learned potential followed up only the first round of those starts, and only where that gave a new or lower form. A hop moves an O or H by over 1.5 Å to another site, or changes what an H is bonded to. It keeps any trapped electrons at every minimum and saddle on its way, and in r²SCAN has a barrier back of at least 0.15 eV. Its barrier is r²SCAN's highest saddle over the start, with no zero-point energy or correction for images. Where it has several, those within 0.1 eV of that one were tested too, and some lower ones, as where its prefactor is large. Its rate adds the waiting time over any of them that lengthens the wait by a quarter or more in some method. An untested one may still be the slowest. A rate is along that one way, and counts no time in any minimum but the start. A hop's end may fall further. A single hop may be undone, so these aren't the activation energies of diffusion. Climbing-image nudged elastic bands (NEBs) ran towards the likeliest neighbouring minima. A saddle was sought at each hump, and any that converged was relaxed down both sides, until saddles, or NEBs with no hump, joined the two ends, or a few rounds had run. The lowest hops found are given, with each sort of end in turn. Rates are from harmonic transition-state theory with quantum modes and no thermal expansion, times Skodje and Truhlar's tunnelling factor for a parabolic barrier. A prefactor is one saddle's rate divided by exp(−barrier/kT), so it includes the zero-point energy, which the barrier leaves out. Every method's rate has r²SCAN's prefactor, in which any other mode within 15 cm⁻¹ of zero counts as 15. The modes are the whole cell's, at the lower cutoff. Structures and charges are r²SCAN's. In, Ga and Zn count as bonded to O within 2.65, 2.35 and 2.5 Å, and to H within 2.45, 2.2 and 2.25. A bond to O is broken or made if it passes that by 0.15 Å on both sides. Coordinates are in Å from the O, the vacant site, the H or the middle of two H.", "film's_making": "The film is modelled by 7 cubic, periodic and stoichiometric cells of 162 atoms, with no surface and no hydrogen of their own. A learned potential cooled each from a melt, at 10 K/ps from 1,900 to 700 K, at no pressure. 3 more of this film's cells were dropped for beginning to crystallise. r²SCAN relaxed the cells to zero pressure, though a cube keeps a shear stress of about 1 GPa, and aged them: it put a vacancy (neutral, and +2) or a proton at each O, or a hydride beside each metal atom, relaxed, undid that and relaxed again, and kept any form that was over 0.04 eV lower with no O–O or metal–metal bond. A wider search can still find lower ones. A sputtered or ALD film isn't made so, and its structure may differ.", "known_errors": "At 34 sites r²SCAN's search was repeated with twice the effort and another seed. Of their 50 lowest barriers, 37 stayed within 0.05 eV. The rest moved by a median of 24%, and three several-fold, mostly as the defect began in another form. At the full cutoff and with opposite finite differences, 12 hops' r²SCAN prefactors moved by 0.08 of a decade (root mean square; 20%), but the harmonic approximation itself wasn't tested. Converged again in cells eight times as large, in r²SCAN at the lower cutoff, 61 barriers moved by 0.10 eV (root mean square; 12% of their mean), and most where the defect rearranges the film widely. Nine more had saddles whose filled level lay over r²SCAN's conduction edge or within 0.3 eV of it, and at least four of those ionised. Even with their electrons kept at the defect, the nine fell by 25% on average (17% in HSE06 at those structures), and two by over 75%. At the same structures, 31 r²SCAN barriers differed in VASP by 0.05 eV (root mean square; 6%). Against the RPA at the same structures, 36 barriers of defects with H were on average 12% lower in r²SCAN, and 7 to 8% in HSE06 and DD-PBE0, while HISS's scattered by 12%. For 24 of bare vacancies, the root mean square difference was 5% in HSE06 and DD-PBE0, 10% in r²SCAN and 14% in HISS.", "lab_check": "We found no measured barrier or rate that is known to be this defect's, so these values are unchecked. Models of films' anneals and transistors' drift that were built on like calculations have missed their tests against measurements.", "cell": {"atoms": "In24 Ga12 Zn36 O90", "side_Å": 12.63, "film's_density_g/cm³": 6.06}, "site": "cell 4, site 117 (In2Zn2), an O that was chosen at random, apart from its cell's others, but its defect then led to a lower form of the cell, in which it needn't be a typical one", "charges": [{"charge": "+1", "start": {"vacant_O_site_in_the_perfect_film": {"its_metals_(and_how_many_O_each_has)": "Zn at 1.95 Å (4 O), Zn at 1.99 Å (4 O), In at 2.09 Å (5 O), In at 2.24 Å (6 O)", "Bader_charge_e": -1.29, "electron's_potential_energy_over_the_mean_at_O_eV": 0.08}, "hydrogen_is": "H on metal", "hydrogen": [{"nearest_O_Å": 2.785, "its_metals": "Zn at 1.76 Å (3 O), In at 1.84 Å (4 O)", "Bader_charge_e": -0.45}]}, "search": "36 relaxations at neighbouring places, 27 NEBs and 30 saddles", "hops": [{"hop": "from H on metal to a hydroxyl", "saddles_on_the_way": 1, "H_moves_Å": [2.22], "film's_change": {"furthest_move": "Zn by 0.47 Å", "bonds_made": "1 Zn–O"}, "saddle": {"its_unstable_mode_moves_most": "H", "hydrogen": [{"nearest_O_Å": 1.498, "its_metals": "In at 1.94 Å (4 O)", "Bader_charge_e": -0.05}], "atoms_within_3.5_Å_of_the_moving_H_xyz": "H 0.00 0.00 0.00; O 0.41 -1.43 0.16; In -0.94 1.21 1.18; Zn 1.32 1.55 -1.10; Zn 1.53 -1.03 1.56; O 0.30 0.01 2.66; Zn 1.42 -1.71 -1.51; O 1.57 0.04 -2.25; O -2.29 -2.01 -0.61; Zn -0.74 -3.04 -0.02; O -2.44 -0.02 2.24; Ga -1.83 -1.57 -2.37; O 0.15 2.39 -2.42; O -0.15 -2.23 -2.60; O -2.29 2.57 0.05; O -2.03 0.27 -2.77; Zn -0.05 0.64 -3.43"}, "end": {"hydrogen_is": "a hydroxyl", "hydrogen": [{"nearest_O_Å": 0.977, "next_O_Å": 2.51, "between_those_O_Å": 2.84, "nearest_O's_metals": "Zn at 1.90 Å (4 O), Zn at 2.03 Å (4 O), Zn at 2.05 Å (4 O)", "Bader_charge_e": 0.54}], "trapped_electrons": {"of_the_highest_filled_level": "In with 4 O has 20% (and gains 0.73 e), Zn with 3 O has 14% (and gains 0.34 e)", "closest_of_those_metals": "In–Zn at 2.86 Å, against 3.84 in the perfect film"}}, "end_over_the_start_eV": {"r²SCAN": -0.07, "HSE06": -0.14, "DD-PBE0": -0.13, "HISS": 0.1}, "barrier_eV": {"r²SCAN": 0.89, "HSE06": 0.9, "DD-PBE0": 0.92, "HISS": 1.12, "HSE06, relaxed": 0.91}, "barrier's_range_across_methods": {"eV": 0.22, "percent_of_their_mean": 24}, "repeats": [{"method": "r²SCAN in VASP 6.6.1, with its usual PAW potentials (In_d, Ga_d, Zn, O and H), at 600 eV and at the same k-point and structures. Where a filled level lies within 0.5 eV of the conduction edge, the lower of a singlet and a triplet is taken. A charged cell's PBEsol start warns of BRMIX, as it begins from neutral atoms.", "barrier_eV": 0.87}], "notes": ["At the end, relaxing in HSE06 led to another structure, with a move of 1.4 Å, so that has no value.", "It has no rates, as the start or the saddle has another imaginary mode, or the saddle none."]}, {"hop": "from H on metal to a hydroxyl", "saddles_on_the_way": 1, "H_moves_Å": [1.39], "film's_change": {"furthest_move": "Zn by 0.90 Å", "move_over_0.5_Å": "1 Zn and 2 O", "bonds_broken": "1 In–O", "bonds_made": "2 Zn–O"}, "saddle": {"its_unstable_mode_moves_most": "H", "hydrogen": [{"nearest_O_Å": 1.466, "its_metals": "In at 2.00 Å (4 O)", "Bader_charge_e": 0.01}], "atoms_within_3.5_Å_of_the_moving_H_xyz": "H 0.00 0.00 0.00; O 0.28 0.64 -1.29; In -0.80 -0.39 1.79; Zn 2.26 0.20 -0.86; In -1.01 2.22 -0.46; Zn 0.06 -1.04 -2.46; O -2.36 1.06 0.80; O 1.80 -1.55 -1.54; O -1.93 -1.28 -1.95; O 2.53 1.63 0.38; O 0.32 3.07 1.04; O 0.41 -3.10 1.01; In 1.58 1.92 2.28; In -3.33 0.10 -0.88; O -0.14 1.13 3.26", "imaginary_wavenumber_cm⁻¹": 1203}, "end": {"hydrogen_is": "a hydroxyl", "hydrogen": [{"nearest_O_Å": 0.985, "next_O_Å": 2.56, "between_those_O_Å": 2.66, "nearest_O's_metals": "Zn at 2.20 Å (5 O), Zn at 2.22 Å (4 O), In at 2.24 Å (6 O)", "Bader_charge_e": 0.5}], "trapped_electrons": {"of_the_highest_filled_level": "In with 4 O has 24% (and gains 0.77 e)"}}, "end_over_the_start_eV": {"r²SCAN": 0.36, "HSE06": 0.3, "DD-PBE0": 0.34, "HISS": 0.47, "HSE06, relaxed": 0.29}, "barrier_eV": {"r²SCAN": 1.13, "HSE06": 1.18, "DD-PBE0": 1.2, "HISS": 1.37, "HSE06, relaxed": 1.18}, "barrier's_range_across_methods": {"eV": 0.24, "percent_of_their_mean": 19}, "zero-point_change_eV": -0.08, "rates": {"100 °C": {"prefactor_THz": 750.0, "log10_of_the_rate_per_second": {"r²SCAN": -0.4, "HSE06": -1.0, "DD-PBE0": -1.3, "HISS": -3.6, "HSE06, relaxed": -1.1}, "range_in_decades": 3.2, "H's_rate_over_D's": 3.3}, "250 °C": {"prefactor_THz": 290.0, "log10_of_the_rate_per_second": {"r²SCAN": 3.5, "HSE06": 3.1, "DD-PBE0": 2.9, "HISS": 1.3, "HSE06, relaxed": 3.1}, "range_in_decades": 2.3, "H's_rate_over_D's": 2.1}, "400 °C": {"prefactor_THz": 200.0, "log10_of_the_rate_per_second": {"r²SCAN": 5.8, "HSE06": 5.5, "DD-PBE0": 5.3, "HISS": 4.1, "HSE06, relaxed": 5.5}, "range_in_decades": 1.8, "H's_rate_over_D's": 1.7}}, "notes": ["At the end, in r²SCAN, the highest filled level lies over the conduction edge or within 0.3 eV of it, so in a larger cell the band may take its electrons."]}, {"hop": "H moves among the metals", "saddles_on_the_way": 1, "H_moves_Å": [3.51], "film's_change": {"furthest_move": "O by 1.53 Å", "move_over_0.5_Å": "3 O, 1 Zn and 1 In", "bonds_broken": "1 In–O and 1 Zn–O", "bonds_made": "2 In–O and 1 Zn–O"}, "saddle": {"its_unstable_mode_moves_most": "H", "hydrogen": [{"nearest_O_Å": 2.311, "its_metals": "Zn at 1.87 Å (3 O), In at 1.88 Å (5 O), Zn at 2.08 Å (3 O)", "Bader_charge_e": -0.43}], "atoms_within_3.5_Å_of_the_moving_H_xyz": "H 0.00 0.00 0.00; Zn 0.80 -1.51 -0.77; In -1.65 0.42 -0.81; Zn 0.78 1.86 -0.51; O 0.32 1.84 1.37; O -0.46 -0.95 -2.16; O 1.74 -1.42 0.93; In 1.26 0.24 2.33; O -0.52 1.91 -1.95; O -2.82 -0.84 0.60; O -0.52 -0.25 3.34; O -2.54 2.25 -0.05", "imaginary_wavenumber_cm⁻¹": 286}, "end": {"hydrogen_is": "H on metal", "hydrogen": [{"nearest_O_Å": 2.543, "its_metals": "Zn at 1.65 Å (3 O), Zn at 1.80 Å (3 O), Zn at 2.20 Å (4 O)", "Bader_charge_e": -0.45}]}, "end_over_the_start_eV": {"r²SCAN": 0.71, "HSE06": 0.89, "DD-PBE0": 0.91, "HISS": 1.2, "HSE06, relaxed": 0.88}, "barrier_eV": {"r²SCAN": 2.35, "HSE06": 2.53, "DD-PBE0": 2.56, "HISS": 2.94, "HSE06, relaxed": 2.51}, "barrier's_range_across_methods": {"eV": 0.59, "percent_of_their_mean": 23}, "zero-point_change_eV": -0.13, "rates": {"100 °C": {"prefactor_THz": 1100.0, "log10_of_the_rate_per_second": {"r²SCAN": -16.7, "HSE06": -19.1, "DD-PBE0": -19.5, "HISS": -24.7, "HSE06, relaxed": -18.8}, "range_in_decades": 8.0, "H's_rate_over_D's": 1.3}, "250 °C": {"prefactor_THz": 650.0, "log10_of_the_rate_per_second": {"r²SCAN": -7.8, "HSE06": -9.6, "DD-PBE0": -9.9, "HISS": -13.5, "HSE06, relaxed": -9.4}, "range_in_decades": 5.7, "H's_rate_over_D's": 1.3}, "400 °C": {"prefactor_THz": 510.0, "log10_of_the_rate_per_second": {"r²SCAN": -2.9, "HSE06": -4.2, "DD-PBE0": -4.5, "HISS": -7.3, "HSE06, relaxed": -4.1}, "range_in_decades": 4.4, "H's_rate_over_D's": 1.3}}}]}], "note_on_the_runs": "A run of rough relaxations has up to four, with the time of all and the steps of the longest.", "run_times": ["rough r²SCAN relaxations of a search, in our DFT code, 41 runs (162 atoms): 394 to 2,203 s each on 4 vCPUs (AMD EPYC, Intel Xeon).", "rough r²SCAN bands, with their saddles and descents, in our DFT code, 53 runs (162 atoms): 229 to 6,194 s each on 4 vCPUs (AMD EPYC, Intel Xeon).", "r²SCAN saddle search and single point, in our DFT code, 3 runs (162 atoms): 182 to 639 s each on 8 vCPUs (AMD EPYC, Intel Xeon).", "single points in HSE06, DD-PBE0, HISS, with the search for lower states, in our DFT code, 6 runs (162 atoms): 658 to 1,945 s each on 16 vCPUs (AMD EPYC, Intel Xeon).", "HSE06 saddle search and single point, in our DFT code, 3 runs (162 atoms): 722 to 2,295 s each on 16 vCPUs (AMD EPYC, Intel Xeon).", "r²SCAN relaxation and single point, in our DFT code, 3 runs (162 atoms): 231 to 546 s each on 8 vCPUs (Intel Xeon).", "HSE06 relaxation and single point, in our DFT code, 3 runs (162 atoms): 411 to 742 s each on 16 vCPUs (AMD EPYC, Intel Xeon).", "the whole cell's rough r²SCAN force constants, by finite differences, in our DFT code (162 atoms): 5,988 s on 16 vCPUs (Intel Xeon).", "the whole cell's rough r²SCAN force constants, by finite differences, in our DFT code, 3 runs (162 atoms): 176 to 230 s each on one H100."]}